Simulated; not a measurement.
{"material": "R-3m PdCoO₂(0001) on Pnma YScO₃(110)", "family": "metals on semiconductors and insulators", "design": {"substrate": "YScO3", "film": "PdCoO2", "fit": 1}, "method": "One abrupt interface between two stoichiometric slabs in vacuum, at 0 K, with the film strained to the substrate. Indices are on the axes of each space group's standard setting. Each crystal was relaxed beforehand in r²SCAN+rVV10 in VASP. The learned potential PET-MAD ranked its faces and endings, and with D3 chose the arrangement, and but for magnetic metals and some other magnets set the film's thinning and inner displacements and each slab's far face, which DFT holds as they are. r²SCAN+rVV10 in our DFT code (PAW, 480 eV, dipole correction) relaxed up to 6 Å on each side of the interface, and the same atoms of each slab alone, for up to three pairs of endings. The values are those of the pair with the highest work of separation less the cost of its two cuts, which is the potential's less what the bare slabs gain in DFT. Band edges are those of the unstrained bulk crystals in HSE06, plus any spin–orbit shift from r²SCAN in VASP, lined up by the atoms' potentials in each slab's middle, and followed to the interface along any field there.", "check_against_measurements": {"summary": "The barriers were compared with published measurements on 249 pairs, whatever face was measured and with a pair's two barriers related by its measured gap, and were 0.45 eV off for electrons and 0.53 for holes (root mean square), with the largest misses on wide gaps. Their differences between two substrates under one metal beat predicting none, though for electrons only narrowly without the gaps of over 5 eV, but those between two metals on one substrate didn't: they were 0.44 eV off against 0.38, though 70% of those measured at 0.2 eV or more had the right sign. The works were compared with those of 62 pairs, mostly from liquid drops on ceramics or glass and then raised by 28% (the median by which the solid metals' calculated surface energies exceed their liquids' measured surface tensions), and were 0.76 J/m² too high on average, most of all on nitrides, SiC and diamond, and their differences were worse than predicting none (1.04 against 0.54 J/m²). The dipole is unchecked. Where two metals' barriers were calculated to differ by 0.65 eV or more, the measured difference was typically a third of that, so a ranking of metals is the calculation's, and may not hold in real contacts. The 25 electron barriers that were calculated at 0.6 eV or less, with 1.5 eV or more for holes, were 0.5 eV too low on average. About a fifth of the library was added after this comparison: most of its magnets, ordered alloys and semimetals, every crystal of over 24 atoms, and those with Pr, Nd or a noble gas. Eleven electron barriers with those metals, seven of them Cr's, were then 0.77 eV off, or 0.43 without Cr on BN, which was 2.2 eV too low. Three more were stopped unfinished.", "properties": {"electron barrier": {"bar": "missed, with an error in a change of substrate of 0.63 eV, against a bar of 0.40 and 1.31 for predicting no change", "least_change_taken_as_resolved": "0.65 eV"}, "hole barrier": {"bar": "missed, with an error in a change of substrate of 0.80 eV, against a bar of 0.40 and 1.71 for predicting no change", "least_change_taken_as_resolved": "0.8 eV"}}, "failed": {"a barrier's change between two metals on one substrate": "an error of 0.44 eV, against a bar of 0.40 and 0.38 for predicting no change", "work of separation": "an error in a change of 1.04 J/m², against a bar of 0.45 and 0.54 for predicting no change"}}, "known_limit": "Against measurements of liquid metals on crystals with a gap, this method's works of separation did worse than predicting no change. They are those of ideal, clean faces, and can be many times the measured ones, above all on diamond, SiC and nitrides.", "warnings": ["Nothing tests how far the two crystals would react in time, or whether this interface could be grown. Other faces, endings or oxygen contents can give very different values."], "caution": "Some of these results are doubtful; see the notes after them.", "substrate": {"formula": "YScO3", "space_group": "Pnma", "lattice_lengths_A": [5.715, 7.888, 5.417], "face": "(110)", "cells_in_the_ending": 1, "outer_planes_before_relaxing": "Y, O₂ at 0.5 Å, O at 0.9 Å, Sc₂ at 1.5 Å (the cut goes through a plane of YO₃, and leaves it partly filled, with O₂)", "on_the_relaxed_bare_face": "each element's outermost atom lies at a depth of 0.0 Å for Y, 0.1 Å for O and 1.2 Å for Sc", "hse06_gap_eV": 6.3, "r2scan_rvv10_gap_without_spin_orbit_coupling_eV": 5.03, "spin_orbit_coupling_included": true, "bare_ionisation_energy_eV": 5.85, "bare_electron_affinity_eV": -0.45}, "film": {"formula": "PdCoO2", "space_group": "R-3m", "lattice_lengths_A": [2.817, 2.817, 17.74], "face": "(0001)", "cells_in_the_ending": 1, "outer_planes_before_relaxing": "Pd, O at 2.0 Å, Co at 3.0 Å", "on_the_relaxed_bare_face": "each element's outermost atom lies at a depth of 0.0 Å for Pd, 2.1 Å for O and 3.0 Å for Co", "note": "The lattice lengths are the unstrained crystal's, and the bare levels the strained film's.", "bare_work_function_eV": 4.65}, "fit": "8 cells of PdCoO₂(0001) on 1 of YScO₃(110), with [1-210] along [001], in 52.8 Å² and 144 atoms; the film is strained by −0.2% and −3.9% in the plane and +1.1% along its normal", "values": {"electron_barrier_eV": 3.69, "hole_barrier_eV": 2.62, "work_of_separation_J_per_m2": 1.95, "shortest_distance_across_A": 2.0, "interface_dipole_eV": 1.41}, "standard_errors": {}, "definitions": {"electron_barrier_eV": "The substrate's conduction edge less the Fermi level.", "hole_barrier_eV": "The Fermi level less the substrate's valence edge.", "work_of_separation_J_per_m2": "The energy to part the interface into two relaxed slabs, with the film still strained.", "shortest_distance_across_A": "The shortest distance between an atom of the substrate and one of the film.", "interface_dipole_eV": "How far joining raises the film's levels against the substrate's, from where a common vacuum level puts them."}, "search": ["the learned potential PET-MAD, with D3's dispersion, relaxed 64 placings of 4 pairs of endings, and has a work of separation of 1.88 J/m² for this one", "YScO₃ ends, before relaxing and in one cell of its face, in Y, O₂ at 0.5 Å, O at 0.9 Å, Sc₂ at 1.5 Å (the cut goes through a plane of YO₃, and leaves it partly filled, with O₂)", "PdCoO₂ ends, before relaxing and in one cell of its face, in Pd, O at 2.0 Å, Co at 3.0 Å"], "other_endings": ["in the same DFT with YScO₃ ending in O₂, YO at 0.7 Å, Sc₂ at 1.4 Å, YO at 2.1 Å (the cut goes through a plane of YO₃, and leaves it partly filled, with O₂), which ranks 0.17 J/m² behind: electron barrier 3.40 eV, hole barrier 2.90 eV, dipole −0.02 eV and work of separation 1.88 J/m², with a bare ionisation energy of 7.58 eV for YScO₃ and Pd–O nearest across (its joined cell's furthest atom, of O, moved 0.58 Å)", "in the same DFT with PdCoO₂ ending in O, Co at 1.0 Å, O at 1.9 Å, which ranks 1.05 J/m² behind: electron barrier 5.57 eV, hole barrier 0.74 eV, dipole +2.79 eV and work of separation 0.94 J/m², with a bare work function of 7.90 eV for PdCoO₂ and O–Y nearest across (its joined cell's furthest atom, of O, moved 0.49 Å)"], "bonding": "shortest distance across 2.00 Å (Pd–O, the film's atom first); contacts within 1.17 times their covalent radii and 0.7 Å of both atoms' shortest: Pd–O 5.7 per nm² at 2.00–2.06 Å, Pd–Y 3.8 per nm² at 2.53–3.14 Å, Pd–Sc 5.7 per nm² at 2.71–3.27 Å", "structure": {"cell_A": [[5.417, 0.0, 0.0], [0.0, 9.741, 0.0], [0.0, 0.0, 43.2]], "symbols": "Y O O O Sc Sc O Y O O O O Y O Sc Sc O Y O O O O Y O Sc Sc O Y O O O O Y O Sc Sc O Y O O O O Y O Sc Sc O Y O O O O Y O Sc Sc O Y O O O O Y O Sc Sc O Y O O O O Y O Sc Sc O O O Y O Co O Pd O Co O Pd O Co O Pd O Co O Pd O Co O Pd O Co O Pd O Co O Pd O Co O Pd O Co O Pd O Co O Pd O Co O Pd O Co O Pd O Co O Pd O Co O Pd O Co O Pd O Co O Pd", "substrate_atoms": 80, "positions_from_the_learned_potential_A": [[5.35, 0.51, 6.65], [0.87, 8.28, 6.74], [3.27, 0.29, 6.82], [4.7, 2.63, 7.15], [2.88, 2.09, 7.82], [0.09, 6.87, 7.85], [1.1, 0.92, 8.41], [2.49, 8.78, 8.53], [2.05, 3.75, 8.61], [4.57, 5.41, 8.93], [1.66, 6.72, 8.99], [4.66, 8.28, 9.05], [5.42, 3.35, 9.14], [3.74, 1.37, 9.48], [5.42, 0.3, 10.13], [2.77, 5.18, 9.91], [1.65, 8.97, 10.63], [0.11, 6.92, 10.91], [0.69, 2.08, 10.95], [3.75, 3.74, 11.13], [1.1, 4.94, 11.24], [3.41, 6.6, 11.44], [2.81, 1.74, 11.5], [4.37, 9.48, 11.77], [2.71, 8.38, 12.33], [0.0, 3.51, 12.33], [1.03, 7.31, 12.91], [2.61, 5.32, 13.19], [2.01, 0.43, 13.22], [4.39, 2.05, 13.44], [1.68, 3.3, 13.53], [4.71, 4.92, 13.75], [5.31, 0.02, 13.78], [3.73, 7.78, 14.06], [0.0, 6.71, 14.64], [2.71, 1.84, 14.64], [1.68, 5.63, 15.22], [0.1, 3.65, 15.51], [0.7, 8.49, 15.54], [3.73, 0.37, 15.75], [1.03, 1.62, 15.85], [3.41, 3.24, 16.06], [2.81, 8.09, 16.1], [4.39, 6.11, 16.38], [2.71, 5.03, 16.96], [0.0, 0.16, 16.96], [1.03, 3.95, 17.54], [2.61, 1.97, 17.82], [2.01, 6.82, 17.85], [4.39, 8.44, 18.07], [1.68, 9.68, 18.16], [4.71, 1.56, 18.38], [5.31, 6.41, 18.41], [3.73, 4.43, 18.69], [0.0, 3.35, 19.27], [2.71, 8.22, 19.27], [1.63, 2.23, 19.85], [0.12, 0.26, 20.15], [0.73, 5.12, 20.19], [3.83, 6.79, 20.33], [1.07, 8.03, 20.5], [3.41, 9.65, 20.61], [2.85, 4.84, 20.76], [4.34, 2.8, 20.95], [2.74, 1.66, 21.43], [0.06, 6.56, 21.69], [1.13, 0.6, 22.25], [2.65, 8.41, 22.45], [2.06, 3.36, 22.79], [4.38, 5.06, 22.58], [1.89, 6.29, 22.62], [4.71, 7.96, 22.98], [5.26, 3.02, 22.98], [3.9, 1.0, 23.04], [0.01, 9.56, 23.94], [2.91, 5.13, 23.94], [1.93, 9.03, 24.51], [0.41, 1.7, 24.75], [3.9, 3.55, 24.74], [2.55, 1.74, 24.53], [4.45, 5.37, 36.55], [3.09, 6.2, 35.65], [1.74, 7.03, 34.64], [1.74, 7.03, 32.68], [1.73, 7.03, 30.68], [4.44, 5.43, 29.69], [3.09, 6.25, 28.74], [3.07, 6.2, 26.47], [3.09, 7.81, 36.55], [1.74, 8.63, 35.65], [0.38, 9.46, 34.64], [0.38, 9.46, 32.68], [0.39, 9.44, 30.68], [3.09, 7.85, 29.68], [1.74, 8.67, 28.65], [1.8, 8.68, 26.54], [1.74, 5.37, 36.55], [0.38, 6.2, 35.65], [4.45, 7.03, 34.64], [4.44, 7.03, 32.68], [4.45, 7.04, 30.68], [1.74, 5.43, 29.7], [0.38, 6.25, 28.71], [0.37, 6.22, 26.58], [0.38, 7.81, 36.55], [4.45, 8.63, 35.65], [3.09, 9.46, 34.64], [3.09, 9.46, 32.68], [3.09, 9.45, 30.69], [0.38, 7.85, 29.67], [4.44, 8.68, 28.74], [4.52, 8.52, 26.55], [4.45, 0.5, 36.55], [3.09, 1.33, 35.65], [1.74, 2.16, 34.64], [1.74, 2.16, 32.68], [1.73, 2.15, 30.7], [4.45, 0.54, 29.74], [3.08, 1.4, 28.85], [3.32, 1.09, 26.87], [3.09, 2.94, 36.55], [1.74, 3.76, 35.65], [0.38, 4.59, 34.64], [0.38, 4.59, 32.68], [0.38, 4.59, 30.68], [3.09, 3.0, 29.74], [1.74, 3.81, 28.76], [1.63, 3.87, 26.65], [1.74, 0.5, 36.55], [0.38, 1.33, 35.65], [4.45, 2.16, 34.64], [4.44, 2.16, 32.68], [4.45, 2.16, 30.7], [1.73, 0.54, 29.72], [0.39, 1.37, 28.73], [0.46, 1.44, 26.74], [0.38, 2.94, 36.55], [4.45, 3.76, 35.65], [3.09, 4.59, 34.64], [3.09, 4.59, 32.68], [3.09, 4.62, 30.69], [0.38, 2.99, 29.71], [4.44, 3.82, 28.71], [4.31, 3.75, 26.69]], "relaxed_positions_A": [[5.35, 0.51, 6.65], [0.87, 8.28, 6.74], [3.27, 0.29, 6.82], [4.7, 2.63, 7.15], [2.88, 2.09, 7.82], [0.09, 6.87, 7.85], [1.1, 0.92, 8.41], [2.49, 8.78, 8.53], [2.05, 3.75, 8.61], [4.57, 5.41, 8.93], [1.66, 6.72, 8.99], [4.66, 8.28, 9.05], [5.42, 3.35, 9.14], [3.74, 1.37, 9.48], [5.42, 0.3, 10.13], [2.77, 5.18, 9.91], [1.65, 8.97, 10.63], [0.11, 6.92, 10.91], [0.69, 2.08, 10.95], [3.75, 3.74, 11.13], [1.1, 4.94, 11.24], [3.41, 6.6, 11.44], [2.81, 1.74, 11.5], [4.37, 9.48, 11.77], [2.71, 8.38, 12.33], [0.0, 3.51, 12.33], [1.03, 7.31, 12.91], [2.61, 5.32, 13.19], [2.01, 0.43, 13.22], [4.39, 2.05, 13.44], [1.68, 3.3, 13.53], [4.71, 4.92, 13.75], [5.31, 0.02, 13.78], [3.73, 7.78, 14.06], [0.0, 6.71, 14.64], [2.71, 1.84, 14.64], [1.68, 5.63, 15.22], [0.1, 3.65, 15.51], [0.7, 8.49, 15.54], [3.73, 0.37, 15.75], [1.03, 1.62, 15.85], [3.41, 3.24, 16.06], [2.81, 8.09, 16.1], [4.39, 6.11, 16.38], [2.71, 5.03, 16.96], [0.0, 0.16, 16.96], [1.03, 3.95, 17.54], [2.61, 1.97, 17.82], [2.01, 6.82, 17.85], [4.39, 8.44, 18.07], [1.68, 9.68, 18.16], [4.71, 1.56, 18.38], [5.31, 6.41, 18.41], [3.73, 4.43, 18.69], [0.0, 3.35, 19.27], [2.71, 8.22, 19.27], [1.63, 2.23, 19.85], [0.12, 0.26, 20.14], [0.73, 5.11, 20.19], [3.83, 6.79, 20.34], [1.07, 8.02, 20.5], [3.41, 9.65, 20.61], [2.85, 4.83, 20.76], [4.35, 2.79, 20.96], [2.74, 1.66, 21.43], [0.07, 6.55, 21.69], [1.13, 0.6, 22.25], [2.66, 8.4, 22.45], [2.07, 3.35, 22.79], [4.39, 5.04, 22.58], [1.91, 6.28, 22.6], [4.72, 7.96, 22.96], [5.26, 3.01, 22.99], [3.9, 0.98, 23.05], [0.02, 9.56, 23.91], [2.92, 5.12, 23.93], [1.92, 9.03, 24.52], [0.42, 1.68, 24.76], [3.9, 3.54, 24.75], [2.55, 1.72, 24.54], [4.44, 5.39, 36.57], [3.09, 6.22, 35.68], [1.73, 7.05, 34.67], [1.73, 7.05, 32.7], [1.73, 7.05, 30.69], [4.43, 5.45, 29.7], [3.09, 6.27, 28.72], [3.06, 6.18, 26.42], [3.09, 7.83, 36.57], [1.73, 8.65, 35.68], [0.38, 9.48, 34.67], [0.38, 9.48, 32.7], [0.38, 9.45, 30.7], [3.08, 7.86, 29.69], [1.74, 8.68, 28.65], [1.79, 8.67, 26.54], [1.73, 5.39, 36.57], [0.38, 6.22, 35.68], [4.44, 7.05, 34.67], [4.44, 7.05, 32.7], [4.44, 7.05, 30.69], [1.74, 5.45, 29.71], [0.37, 6.26, 28.7], [0.36, 6.2, 26.63], [0.38, 7.83, 36.57], [4.44, 8.65, 35.68], [3.09, 9.48, 34.67], [3.09, 9.48, 32.7], [3.08, 9.46, 30.71], [0.38, 7.87, 29.68], [4.43, 8.7, 28.72], [4.51, 8.51, 26.5], [4.44, 0.52, 36.57], [3.09, 1.35, 35.68], [1.73, 2.18, 34.67], [1.73, 2.18, 32.7], [1.72, 2.17, 30.72], [4.44, 0.55, 29.74], [3.07, 1.43, 28.85], [3.32, 1.07, 26.86], [3.09, 2.96, 36.57], [1.73, 3.78, 35.68], [0.38, 4.61, 34.67], [0.38, 4.61, 32.7], [0.38, 4.61, 30.7], [3.08, 3.02, 29.76], [1.74, 3.82, 28.77], [1.64, 3.85, 26.66], [1.73, 0.52, 36.57], [0.38, 1.35, 35.68], [4.44, 2.18, 34.67], [4.44, 2.18, 32.7], [4.45, 2.17, 30.72], [1.73, 0.55, 29.73], [0.39, 1.39, 28.75], [0.46, 1.44, 26.75], [0.38, 2.96, 36.57], [4.44, 3.78, 35.68], [3.09, 4.61, 34.67], [3.09, 4.61, 32.7], [3.09, 4.63, 30.71], [0.38, 3.01, 29.72], [4.44, 3.83, 28.72], [4.3, 3.74, 26.7]], "largest_force_eV_per_A": 0.047}, "notes_on_the_results": {"warnings": ["YScO₃'s bare levels, and so the dipole, are those of its partly filled plane, and may be far from a real surface's. So may the line-up, where the crystals hardly bond."]}, "run_times": ["structure search with the learned potential PET-MAD and D3 (144 atoms): 291 s on 16 vCPUs (AMD EPYC).", "r²SCAN+rVV10 potentials and edges of a bulk crystal in our DFT code (20 atoms): 13 s on 16 vCPUs (AMD EPYC).", "HSE06 band edges of a bulk crystal in our DFT code (20 atoms): 14 s on 60 vCPUs (AMD EPYC).", "r²SCAN+rVV10 relaxation of a slab in our DFT code, 7 runs (64 to 144 atoms): 54 to 780 s each on 16 vCPUs (AMD EPYC).", "r²SCAN+rVV10 single point of a slab in our DFT code, 7 runs (64 to 144 atoms): 43 to 631 s each on 16 vCPUs (AMD EPYC, Intel Xeon)."]}